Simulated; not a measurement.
{"material": "Fdd2 PtF₄(100) on R-3m SnSb₂Te₄(0001)", "family": "junctions of semiconductors and insulators", "design": {"substrate": "SnSb2Te4", "film": "PtF4", "fit": 1}, "method": "One abrupt interface between two stoichiometric slabs in vacuum, at 0 K, with the film strained to the substrate. Indices are on the axes of each space group's standard setting. Each crystal was relaxed beforehand in r²SCAN+rVV10 in VASP. The learned potential PET-MAD ranked its faces and endings, and with D3 chose the arrangement, and but for magnetic metals and some other magnets set the film's thinning and inner displacements and each slab's far face, which DFT holds as they are. r²SCAN+rVV10 in our DFT code (PAW, 480 eV, dipole correction) relaxed up to 6 Å on each side of the interface, and the same atoms of each slab alone, for up to three pairs of endings. The values are those of the pair with the highest work of separation less the cost of its two cuts, which is the potential's less what the bare slabs gain in DFT. Band edges are those of the unstrained bulk crystals in HSE06, plus any spin–orbit shift from r²SCAN in VASP, lined up by the atoms' potentials in each slab's middle, and followed to the interface along any field there.", "check_against_measurements": {"summary": "The valence offsets were compared with published measurements on 103 pairs, whatever face was measured, and the conduction offsets on 40, many of them derived from measured gaps. They were 0.91 and 0.93 eV off (root mean square). Half of the valence offsets were within 0.38 eV, but 19 missed by over 1 eV, and the worst by 3.9 eV. Sorted afterwards, those with a face that is said to be made neutral by a partly filled plane, or with a warning of a field, did no better than predicting no change, and those with a gap of over 6 eV were about 1.2 eV off. The work and the dipole are unchecked. About a fifth of the library was added after this comparison: most of its magnets, ordered alloys and semimetals, every crystal of over 24 atoms, and those with Pr, Nd or a noble gas.", "properties": {"valence offset": {"bar": "missed, with a mean error in a change of 0.92 eV, against a bar of 0.35 and 1.76 for predicting no change", "least_change_taken_as_resolved": "0.95 eV"}, "conduction offset": {"bar": "missed, with a mean error in a change of 0.70 eV, against a bar of 0.35 and 1.42 for predicting no change", "least_change_taken_as_resolved": "0.95 eV"}}}, "known_limit": "Our DFT code often warns that a k-mesh, which is shifted off Γ, lacks the crystal's symmetry. For 107 bulk crystals with that warning, the HSE06 gaps were within 0.1 eV of VASP's. Its effect on the slabs is untested.", "warnings": ["Spin–orbit coupling may close or invert SnSb₂Te₄'s gap, which these edges don't allow for, so they may be out by a few tenths of an eV.", "Nothing tests how far the two crystals would react in time, or whether this interface could be grown. Other faces, endings or oxygen contents can give very different values."], "caution": "Some of these results are doubtful; see the notes after them.", "substrate": {"formula": "SnSb2Te4", "space_group": "R-3m", "lattice_lengths_A": [4.333, 4.333, 42.31], "face": "(0001)", "cells_in_the_ending": 1, "outer_planes_before_relaxing": "Te, Sb at 1.7 Å", "on_the_relaxed_bare_face": "each element's outermost atom lies at a depth of 0.0 Å for Te, 1.7 Å for Sb and 5.5 Å for Sn", "hse06_gap_eV": 0.22, "r2scan_rvv10_gap_without_spin_orbit_coupling_eV": 0.43, "spin_orbit_coupling_included": true, "bare_ionisation_energy_eV": 4.77, "bare_electron_affinity_eV": 4.55}, "film": {"formula": "PtF4", "space_group": "Fdd2", "lattice_lengths_A": [9.236, 9.595, 5.534], "face": "(100)", "cells_in_the_ending": 1, "outer_planes_before_relaxing": "F₂, Pt at 1.2 Å, F₄ at 2.3 Å (the cut goes through a plane of F₄, and leaves it partly filled, with F₂)", "on_the_relaxed_bare_face": "each element's outermost atom lies at a depth of 0.0 Å for F and 1.3 Å for Pt", "note": "The lattice lengths are the unstrained crystal's, and the bare levels the strained film's.", "hse06_gap_eV": 3.3, "r2scan_rvv10_gap_without_spin_orbit_coupling_eV": 1.82, "spin_orbit_coupling_included": true, "bare_ionisation_energy_eV": 11.53, "bare_electron_affinity_eV": 8.23}, "fit": "4 cells of PtF₄(100) on 7 of SnSb₂Te₄(0001), with [011] along [41-50], in 113.8 Å² and 258 atoms; the film is strained by +3.6% and +3.5% in the plane and −3.3% along its normal", "values": {"valence_offset_eV": -2.16, "conduction_offset_eV": 0.92, "work_of_separation_J_per_m2": 0.73, "shortest_distance_across_A": 2.61, "interface_dipole_eV": 4.59, "alignment": "straddling (type I), with the lower conduction edge in SnSb₂Te₄ and the higher valence edge in SnSb₂Te₄"}, "standard_errors": {}, "definitions": {"valence_offset_eV": "The film's valence edge less the substrate's.", "conduction_offset_eV": "The film's conduction edge less the substrate's.", "work_of_separation_J_per_m2": "The energy to part the interface into two relaxed slabs, with the film still strained.", "shortest_distance_across_A": "The shortest distance between an atom of the substrate and one of the film.", "interface_dipole_eV": "How far joining raises the film's levels against the substrate's, from where a common vacuum level puts them."}, "search": ["the learned potential PET-MAD, with D3's dispersion, relaxed 32 placings, and has a work of separation of 0.77 J/m² for this one", "SnSb₂Te₄ ends, before relaxing and in one cell of its face, in Te, Sb at 1.7 Å", "PtF₄ ends, before relaxing and in one cell of its face, in F₂, Pt at 1.2 Å, F₄ at 2.3 Å (the cut goes through a plane of F₄, and leaves it partly filled, with F₂)"], "other_endings": [], "bonding": "shortest distance across 2.61 Å (Pt–Te, the film's atom first); contacts within 1.17 times their covalent radii and 0.7 Å of both atoms' shortest: Pt–Te 0.9 per nm² at 2.61 Å", "structure": {"cell_A": [[-2.166, 11.257, 0.0], [-8.666, -7.505, 0.0], [0.0, 0.0, 60.48]], "symbols": "Te Sb Te Sn Te Sb Te Te Sb Te Sn Te Sb Te Te Sb Te Sn Te Sb Te Te Sb Te Sn Te Sb Te Te Sb Te Sn Te Sb Te Te Sb Te Sn Te Sb Te Te Sb Te Sn Te Sb Te Te Sb Te Sn Te Sb Te Te Sb Te Sn Te Sb Te Te Sb Te Sn Te Sb Te Te Sb Te Sn Te Sb Te Te Sb Te Sn Te Sb Te Te Sb Te Sn Te Sb Te Te Sb Te Sn Te Sb Te F F Pt F F F F Pt F F F F Pt F F F F Pt F F F F Pt F F F F Pt F F F F Pt F F F F Pt F F F F Pt F F F F Pt F F F F Pt F F F F Pt F F F F Pt F F F F Pt F F F F Pt F F F F Pt F F F F Pt F F F F Pt F F F F Pt F F F F Pt F F F F Pt F F F F Pt F F F F Pt F F F F Pt F F F F Pt F F F F Pt F F F F Pt F F F F Pt F F F F Pt F F F F Pt F F F F Pt F F F F Pt F F", "substrate_atoms": 98, "positions_from_the_learned_potential_A": [[-4.33, -2.5, 7.52], [-6.5, -3.75, 9.18], [-6.5, -1.25, 11.17], [-4.33, -2.5, 13.04], [-6.5, -3.75, 14.92], [-6.5, -1.25, 16.9], [-4.33, -2.5, 18.55], [-6.5, -3.75, 21.63], [-6.5, -1.25, 23.29], [-4.33, -2.5, 25.26], [-6.5, -3.75, 27.14], [-6.5, -1.24, 28.85], [-4.38, -2.52, 30.95], [-4.31, -0.08, 32.64], [-6.5, 1.25, 7.52], [-8.66, 0.01, 9.18], [-8.67, 2.5, 11.17], [-6.5, 1.25, 13.04], [-8.67, 0.0, 14.92], [-8.67, 2.5, 16.9], [-6.5, 1.25, 18.55], [-8.67, 0.0, 21.63], [-8.67, 2.5, 23.29], [-6.5, 1.25, 25.26], [-8.67, -0.0, 27.14], [-8.66, 2.48, 28.89], [-6.5, 1.19, 31.1], [-6.43, 3.74, 32.58], [-2.16, 1.25, 7.52], [-4.33, 0.01, 9.18], [-4.33, 2.5, 11.17], [-2.17, 1.25, 13.04], [-4.33, 0.0, 14.92], [-4.33, 2.5, 16.9], [-2.17, 1.25, 18.55], [-4.33, 0.0, 21.63], [-4.33, 2.5, 23.29], [-2.17, 1.25, 25.26], [-4.33, -0.0, 27.14], [-4.33, 2.45, 28.91], [-2.11, 1.22, 31.14], [-2.1, 3.78, 32.73], [-4.33, 5.01, 7.52], [-6.5, 3.76, 9.18], [-6.5, 6.26, 11.17], [-4.33, 5.0, 13.04], [-6.5, 3.75, 14.92], [-6.5, 6.25, 16.9], [-4.33, 5.0, 18.55], [-6.5, 3.75, 21.63], [-6.5, 6.25, 23.29], [-4.33, 5.0, 25.26], [-6.5, 3.75, 27.14], [-6.49, 6.22, 28.89], [-4.34, 4.95, 30.96], [-4.41, 7.45, 32.49], [-8.66, 5.01, 7.52], [-8.66, -7.5, 9.18], [-8.67, -5.0, 11.17], [-8.67, 5.0, 13.04], [-10.83, 3.75, 14.92], [-8.67, -5.0, 16.9], [-8.67, 5.0, 18.55], [-10.83, 3.75, 21.63], [-8.67, -5.0, 23.29], [-8.67, 5.0, 25.26], [0.0, 0.0, 27.14], [-8.66, -4.99, 28.91], [-8.7, 4.95, 31.03], [-6.57, -3.84, 32.62], [-8.66, -2.5, 7.52], [-2.16, 3.76, 9.18], [-2.17, 6.26, 11.17], [-8.67, -2.5, 13.04], [-2.17, 3.75, 14.92], [-2.17, 6.25, 16.9], [-8.67, -2.5, 18.55], [-2.17, 3.75, 21.63], [-2.17, 6.25, 23.29], [-8.67, -2.5, 25.26], [-2.17, 3.75, 27.14], [-2.15, 6.29, 28.89], [-8.69, -2.52, 31.09], [-8.73, 0.01, 32.77], [-2.16, 8.76, 7.52], [-4.33, 7.51, 9.18], [-2.17, -1.25, 11.17], [-2.17, 8.76, 13.04], [-4.33, 7.5, 14.92], [-2.17, -1.25, 16.9], [-2.17, 8.76, 18.55], [-4.33, 7.5, 21.63], [-2.17, -1.25, 23.29], [-2.17, 8.76, 25.26], [-4.33, 7.5, 27.14], [-2.19, -1.24, 28.92], [-2.14, 8.75, 31.08], [-10.78, 3.75, 32.78], [-1.69, 1.88, 52.96], [-2.21, 4.91, 52.83], [-1.03, 0.72, 51.65], [-6.95, -3.3, 50.7], [-0.71, 2.37, 50.5], [-1.21, 5.11, 50.35], [-3.37, 3.3, 50.48], [-1.88, 3.47, 49.35], [-2.37, 1.97, 48.33], [-8.84, -3.77, 48.24], [-2.92, 4.71, 48.2], [-5.04, 2.89, 48.16], [-7.85, -5.02, 47.09], [-0.68, 2.2, 45.98], [-7.29, -3.36, 46.02], [-3.5, 3.22, 45.92], [-1.23, 5.01, 45.96], [-4.06, 1.55, 44.86], [-8.75, -3.7, 43.77], [-2.36, 1.87, 43.78], [-5.07, 2.81, 43.7], [-2.79, 4.74, 43.71], [-1.35, 0.61, 42.62], [-7.18, -3.43, 41.51], [-0.79, 2.27, 41.55], [-1.33, 5.09, 41.46], [-3.4, 3.14, 41.49], [-1.89, 3.43, 40.4], [-2.33, 1.96, 39.32], [-8.94, -3.75, 39.17], [-3.01, 4.62, 39.24], [-5.28, 2.92, 38.83], [-7.73, -4.9, 38.1], [-9.07, -4.98, 36.76], [-6.91, -3.13, 37.5], [-3.49, 3.48, 36.78], [-8.29, -2.36, 35.11], [-3.42, 1.49, 35.66], [-5.7, -3.27, 35.07], [-4.07, 2.42, 34.07], [-7.11, 3.76, 52.96], [-5.46, -4.47, 52.83], [-6.45, 2.6, 51.65], [-3.7, 6.08, 50.7], [-6.13, 4.25, 50.5], [-6.63, 6.98, 50.35], [-8.79, 5.17, 50.48], [-7.29, 5.35, 49.35], [-7.79, 3.85, 48.33], [-5.59, 5.61, 48.24], [-6.17, -4.68, 48.2], [-8.29, -6.49, 48.16], [-4.6, 4.36, 47.09], [-6.1, 4.07, 45.98], [-4.04, 6.02, 46.02], [-8.92, 5.09, 45.92], [-6.65, 6.89, 45.96], [-9.47, 3.43, 44.86], [-5.5, 5.69, 43.77], [-7.78, 3.75, 43.78], [-8.32, -6.57, 43.7], [-6.04, -4.64, 43.71], [-6.76, 2.49, 42.62], [-3.93, 5.95, 41.51], [-6.21, 4.14, 41.55], [-6.75, 6.97, 41.46], [-8.82, 5.01, 41.49], [-7.31, 5.3, 40.4], [-7.82, 3.85, 39.33], [-5.71, 5.64, 39.2], [-6.18, -4.65, 39.37], [-8.36, -6.5, 38.86], [-4.61, 4.46, 37.98], [-6.09, 4.37, 36.56], [-3.66, 6.16, 37.32], [-8.45, 5.41, 37.11], [-5.21, 7.22, 35.33], [-8.01, 3.79, 36.03], [-2.73, 6.28, 34.73], [-8.0, 5.08, 34.61], [-6.02, -1.87, 52.96], [-6.55, 1.16, 52.83], [-5.36, -3.03, 51.65], [-2.61, 0.45, 50.7], [-5.05, -1.38, 50.5], [-5.54, 1.35, 50.35], [-7.71, -0.46, 50.48], [-6.21, -0.28, 49.35], [-6.71, -1.78, 48.33], [-4.51, -0.01, 48.24], [-7.25, 0.95, 48.2], [-9.37, -0.86, 48.16], [-3.51, -1.27, 47.09], [-5.02, -1.56, 45.98], [-2.96, 0.39, 46.02], [-7.83, -0.54, 45.92], [-5.57, 1.26, 45.96], [-8.39, -2.2, 44.86], [-4.41, 0.06, 43.77], [-6.7, -1.88, 43.78], [-9.4, -0.94, 43.7], [-7.12, 0.99, 43.71], [-5.68, -3.14, 42.62], [-2.85, 0.32, 41.51], [-5.13, -1.48, 41.55], [-5.67, 1.34, 41.46], [-7.73, -0.61, 41.49], [-6.22, -0.33, 40.4], [-6.67, -1.79, 39.31], [-4.62, -0.0, 39.16], [-7.33, 0.88, 39.3], [-9.5, -0.97, 38.66], [-3.4, -1.16, 38.06], [-4.79, -1.29, 36.62], [-2.66, 0.52, 37.21], [-7.5, -0.22, 36.8], [-5.15, 1.62, 36.48], [-6.65, -1.87, 35.96], [-2.13, 0.57, 34.43], [-6.34, -0.72, 34.42], [-2.77, 7.51, 52.96], [-1.13, -0.72, 52.83], [-2.12, 6.35, 51.65], [-8.03, 2.33, 50.7], [-1.8, 8.0, 50.5], [-2.29, 10.73, 50.35], [-4.46, 8.93, 50.48], [-2.96, 9.1, 49.35], [-3.46, 7.6, 48.33], [-9.93, 1.86, 48.24], [-1.83, -0.92, 48.2], [-3.95, -2.74, 48.16], [-8.93, 0.61, 47.09], [-1.77, 7.82, 45.98], [-8.38, 2.27, 46.02], [-4.58, 8.84, 45.92], [-2.32, 10.64, 45.96], [-5.14, 7.18, 44.86], [-9.83, 1.93, 43.77], [-3.45, 7.5, 43.78], [-3.98, -2.81, 43.7], [-1.71, -0.89, 43.71], [-2.43, 6.24, 42.62], [-8.27, 2.2, 41.51], [-1.88, 7.9, 41.55], [-2.42, 10.72, 41.46], [-4.48, 8.77, 41.49], [-2.97, 9.05, 40.4], [-3.4, 7.57, 39.33], [-10.01, 1.82, 39.17], [-1.86, -0.93, 39.32], [-4.03, -2.76, 38.85], [-8.84, 0.67, 37.99], [-10.17, 0.53, 36.51], [-7.95, 2.41, 37.43], [-4.12, 9.16, 37.03], [-9.83, 3.4, 35.59], [-3.44, 7.59, 35.95], [-7.53, 2.4, 34.84], [-3.17, 8.92, 34.57]], "relaxed_positions_A": [[-4.33, -2.5, 7.52], [-6.5, -3.75, 9.18], [-6.5, -1.25, 11.17], [-4.33, -2.5, 13.04], [-6.5, -3.75, 14.92], [-6.5, -1.25, 16.9], [-4.33, -2.5, 18.55], [-6.5, -3.75, 21.63], [-6.5, -1.25, 23.29], [-4.33, -2.5, 25.26], [-6.5, -3.75, 27.14], [-6.49, -1.23, 28.89], [-4.38, -2.7, 30.9], [-4.13, 0.09, 33.19], [-6.5, 1.25, 7.52], [-8.66, 0.01, 9.18], [-8.67, 2.5, 11.17], [-6.5, 1.25, 13.04], [-8.67, 0.0, 14.92], [-8.67, 2.5, 16.9], [-6.5, 1.25, 18.55], [-8.67, 0.0, 21.63], [-8.67, 2.5, 23.29], [-6.5, 1.25, 25.26], [-8.67, 0.0, 27.14], [-8.57, 2.44, 29.04], [-6.49, 1.26, 31.3], [-6.47, 3.85, 32.6], [-2.16, 1.25, 7.52], [-4.33, 0.01, 9.18], [-4.33, 2.5, 11.17], [-2.17, 1.25, 13.04], [-4.33, 0.0, 14.92], [-4.33, 2.5, 16.9], [-2.17, 1.25, 18.55], [-4.33, 0.0, 21.63], [-4.33, 2.5, 23.29], [-2.17, 1.25, 25.26], [-4.33, 0.0, 27.14], [-4.34, 2.48, 28.91], [-2.15, 1.31, 31.43], [-2.07, 3.92, 32.77], [-4.33, 5.01, 7.52], [-6.5, 3.76, 9.18], [-6.5, 6.26, 11.17], [-4.33, 5.0, 13.04], [-6.5, 3.75, 14.92], [-6.5, 6.25, 16.9], [-4.33, 5.0, 18.55], [-6.5, 3.75, 21.63], [-6.5, 6.25, 23.29], [-4.33, 5.0, 25.26], [-6.5, 3.75, 27.14], [-6.51, 6.27, 28.99], [-4.24, 4.91, 30.94], [-4.42, 7.39, 32.46], [-8.66, 5.01, 7.52], [-8.66, -7.5, 9.18], [-8.67, -5.0, 11.17], [-8.67, 5.0, 13.04], [-10.83, 3.75, 14.92], [-8.67, -5.0, 16.9], [-8.67, 5.0, 18.55], [-10.83, 3.75, 21.63], [-8.67, -5.0, 23.29], [-8.67, 5.0, 25.26], [0.0, 0.0, 27.14], [-8.68, -4.98, 28.95], [-8.75, 4.94, 31.03], [-6.5, -3.83, 32.58], [-8.66, -2.5, 7.52], [-2.16, 3.76, 9.18], [-2.17, 6.26, 11.17], [-8.67, -2.5, 13.04], [-2.17, 3.75, 14.92], [-2.17, 6.25, 16.9], [-8.67, -2.5, 18.55], [-2.17, 3.75, 21.63], [-2.17, 6.25, 23.29], [-8.67, -2.5, 25.26], [-2.17, 3.75, 27.14], [-2.14, 6.28, 28.94], [-8.66, -2.45, 31.04], [-8.74, 0.05, 32.77], [-2.16, 8.76, 7.52], [-4.33, 7.51, 9.18], [-2.17, -1.25, 11.17], [-2.17, 8.76, 13.04], [-4.33, 7.5, 14.92], [-2.17, -1.25, 16.9], [-2.17, 8.76, 18.55], [-4.33, 7.5, 21.63], [-2.17, -1.25, 23.29], [-2.17, 8.76, 25.26], [-4.33, 7.5, 27.14], [-2.15, -1.23, 28.94], [-2.19, 8.77, 31.05], [-10.79, 3.75, 32.82], [-1.74, 1.85, 52.82], [-2.26, 4.88, 52.69], [-1.08, 0.69, 51.51], [-6.99, -3.33, 50.56], [-0.76, 2.34, 50.35], [-1.26, 5.08, 50.21], [-3.42, 3.27, 50.33], [-1.92, 3.45, 49.2], [-2.42, 1.95, 48.18], [-8.89, -3.79, 48.09], [-2.97, 4.68, 48.06], [-5.08, 2.86, 48.02], [-7.89, -5.04, 46.94], [-0.73, 2.17, 45.84], [-7.34, -3.39, 45.87], [-3.55, 3.19, 45.78], [-1.28, 4.99, 45.81], [-4.1, 1.52, 44.72], [-8.79, -3.72, 43.62], [-2.41, 1.85, 43.63], [-5.11, 2.79, 43.56], [-2.84, 4.72, 43.57], [-1.39, 0.58, 42.48], [-7.23, -3.46, 41.37], [-0.84, 2.24, 41.41], [-1.38, 5.07, 41.31], [-3.45, 3.11, 41.35], [-1.94, 3.4, 40.25], [-2.35, 1.92, 39.17], [-8.97, -3.79, 39.11], [-3.05, 4.56, 39.1], [-5.34, 2.79, 38.71], [-7.79, -4.94, 38.04], [-9.17, -5.13, 36.77], [-7.45, -3.07, 37.38], [-3.49, 3.21, 36.75], [-8.4, -2.51, 34.9], [-3.76, 1.53, 35.34], [-5.85, -3.5, 35.29], [-4.4, 2.93, 34.18], [-7.15, 3.73, 52.82], [-5.51, -4.5, 52.69], [-6.5, 2.57, 51.51], [-3.75, 6.05, 50.56], [-6.18, 4.22, 50.35], [-6.67, 6.96, 50.21], [-8.84, 5.15, 50.33], [-7.34, 5.32, 49.2], [-7.84, 3.82, 48.18], [-5.64, 5.59, 48.09], [-6.22, -4.7, 48.06], [-8.33, -6.52, 48.02], [-4.64, 4.34, 46.94], [-6.15, 4.04, 45.84], [-4.09, 5.99, 45.87], [-8.96, 5.07, 45.78], [-6.7, 6.86, 45.81], [-9.52, 3.4, 44.72], [-5.54, 5.66, 43.62], [-7.83, 3.72, 43.63], [-8.36, -6.59, 43.56], [-6.09, -4.66, 43.57], [-6.81, 2.46, 42.48], [-3.98, 5.92, 41.37], [-6.26, 4.12, 41.41], [-6.8, 6.94, 41.31], [-8.86, 4.99, 41.35], [-7.35, 5.28, 40.25], [-7.79, 3.82, 39.17], [-5.76, 5.58, 39.01], [-6.19, -4.65, 39.23], [-8.22, -6.59, 38.82], [-4.66, 4.32, 37.85], [-6.14, 4.23, 36.38], [-3.68, 5.98, 37.15], [-8.51, 5.43, 37.04], [-5.28, 7.01, 35.27], [-8.12, 3.78, 35.96], [-2.69, 6.24, 34.69], [-8.14, 5.07, 34.55], [-6.07, -1.9, 52.82], [-6.59, 1.13, 52.69], [-5.41, -3.06, 51.51], [-2.66, 0.43, 50.56], [-5.09, -1.41, 50.35], [-5.59, 1.33, 50.21], [-7.75, -0.48, 50.33], [-6.26, -0.3, 49.2], [-6.75, -1.81, 48.18], [-4.56, -0.04, 48.09], [-7.3, 0.93, 48.06], [-9.42, -0.89, 48.02], [-3.56, -1.29, 46.94], [-5.06, -1.58, 45.84], [-3.01, 0.37, 45.87], [-7.88, -0.56, 45.78], [-5.61, 1.24, 45.81], [-8.44, -2.23, 44.72], [-4.46, 0.03, 43.62], [-6.74, -1.9, 43.63], [-9.45, -0.96, 43.56], [-7.17, 0.96, 43.57], [-5.73, -3.17, 42.48], [-2.9, 0.29, 41.37], [-5.17, -1.51, 41.41], [-5.71, 1.31, 41.31], [-7.78, -0.64, 41.35], [-6.27, -0.35, 40.25], [-6.71, -1.8, 39.16], [-4.68, 0.03, 39.04], [-7.34, 0.83, 39.11], [-9.57, -1.04, 38.48], [-3.53, -1.2, 37.95], [-5.07, -1.37, 36.65], [-2.93, 0.29, 36.71], [-7.81, -0.3, 36.43], [-5.5, 1.32, 36.11], [-6.83, -1.99, 35.86], [-1.96, 1.79, 34.6], [-6.3, -0.97, 34.32], [-2.82, 7.48, 52.82], [-1.18, -0.75, 52.69], [-2.16, 6.32, 51.51], [-8.08, 2.3, 50.56], [-1.84, 7.97, 50.35], [-2.34, 10.71, 50.21], [-4.5, 8.9, 50.33], [-3.01, 9.08, 49.2], [-3.51, 7.57, 48.18], [-9.97, 1.83, 48.09], [-1.88, -0.95, 48.06], [-4.0, -2.76, 48.02], [-8.98, 0.58, 46.94], [-1.81, 7.8, 45.84], [-8.42, 2.24, 45.87], [-4.63, 8.82, 45.78], [-2.36, 10.62, 45.81], [-5.19, 7.15, 44.72], [-9.88, 1.91, 43.62], [-3.49, 7.48, 43.63], [-4.03, -2.84, 43.56], [-1.75, -0.91, 43.57], [-2.48, 6.21, 42.48], [-8.31, 2.17, 41.37], [-1.92, 7.87, 41.41], [-2.46, 10.69, 41.31], [-4.53, 8.74, 41.35], [-3.02, 9.03, 40.25], [-3.42, 7.55, 39.16], [-10.02, 1.78, 39.1], [-1.87, -0.95, 39.12], [-4.02, -2.66, 39.04], [-8.93, 0.62, 37.85], [-10.36, 0.62, 36.42], [-8.07, 2.37, 37.34], [-4.31, 8.98, 36.97], [-9.95, 3.43, 35.61], [-3.54, 7.49, 35.87], [-7.73, 2.35, 34.76], [-3.34, 8.92, 34.6]], "largest_force_eV_per_A": 0.061}, "notes_on_the_results": {"warnings": ["Alone, the slab of PtF₄ has states deep in its gap, as a face that isn't fully reconstructed does. Its bare levels, the dipole and the work may therefore be far from a real surface's, and so may the line-up where the crystals hardly bond.", "The joined cell has next to no gap in r²SCAN, so the offsets depend on how the states there are filled.", "The joined cell has rearranged, moving an atom of F in PtF₄ by 3.2 Å, and another search could end elsewhere.", "Alone, the slab of PtF₄ has rearranged, moving an atom of F by 2.3 Å. Its bare levels are that slab's, and the work is measured against it."]}, "run_times": ["structure search with the learned potential PET-MAD and D3 (258 atoms): 995 s on 16 vCPUs (AMD EPYC).", "r²SCAN+rVV10 potentials and edges of a bulk crystal in our DFT code, 2 runs (7 to 10 atoms): 6 to 12 s each on 16 vCPUs (AMD EPYC).", "HSE06 band edges of a bulk crystal in our DFT code, 2 runs (7 to 10 atoms): 11 to 19 s each on 16 vCPUs (AMD EPYC).", "r²SCAN+rVV10 relaxation of a slab in our DFT code, 4 runs (98 to 258 atoms): 143 to 4,093 s each on 16 vCPUs (AMD EPYC, Intel Xeon).", "r²SCAN+rVV10 single point of a slab in our DFT code, 3 runs (98 to 258 atoms): 34 to 866 s each on 16 vCPUs (AMD EPYC, Intel Xeon)."]}